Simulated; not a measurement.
{"material": "P6₃mc CdS(10-10) on Fd-3m Ge(111)", "family": "junctions of semiconductors and insulators", "design": {"substrate": "Ge", "film": "CdS", "fit": 1}, "method": "One abrupt interface between two stoichiometric slabs in vacuum, at 0 K, with the film strained to the substrate. Indices are on the axes of each space group's standard setting. Each crystal was relaxed beforehand in r²SCAN+rVV10 in VASP. The learned potential PET-MAD ranked its faces and endings, and with D3 chose the arrangement, and but for magnetic metals and some other magnets set the film's thinning and inner displacements and each slab's far face, which DFT holds as they are. r²SCAN+rVV10 in our DFT code (PAW, 480 eV, dipole correction) relaxed up to 6 Å on each side of the interface, and the same atoms of each slab alone, for up to three pairs of endings. The values are those of the pair with the highest work of separation less the cost of its two cuts, which is the potential's less what the bare slabs gain in DFT. Band edges are those of the unstrained bulk crystals in HSE06, plus any spin–orbit shift from r²SCAN in VASP, lined up by the atoms' potentials in each slab's middle, and followed to the interface along any field there.", "check_against_measurements": {"summary": "The valence offsets were compared with published measurements on 103 pairs, whatever face was measured, and the conduction offsets on 40, many of them derived from measured gaps. They were 0.91 and 0.93 eV off (root mean square). Half of the valence offsets were within 0.38 eV, but 19 missed by over 1 eV, and the worst by 3.9 eV. Sorted afterwards, those with a face that is said to be made neutral by a partly filled plane, or with a warning of a field, did no better than predicting no change, and those with a gap of over 6 eV were about 1.2 eV off. The work and the dipole are unchecked. About a fifth of the library was added after this comparison: most of its magnets, ordered alloys and semimetals, every crystal of over 24 atoms, and those with Pr, Nd or a noble gas.", "properties": {"valence offset": {"bar": "missed, with a mean error in a change of 0.92 eV, against a bar of 0.35 and 1.76 for predicting no change", "least_change_taken_as_resolved": "0.95 eV"}, "conduction offset": {"bar": "missed, with a mean error in a change of 0.70 eV, against a bar of 0.35 and 1.42 for predicting no change", "least_change_taken_as_resolved": "0.95 eV"}}}, "known_limit": "Our DFT code often warns that a k-mesh, which is shifted off Γ, lacks the crystal's symmetry. For 107 bulk crystals with that warning, the HSE06 gaps were within 0.1 eV of VASP's. Its effect on the slabs is untested.", "warnings": ["Nothing tests how far the two crystals would react in time, or whether this interface could be grown. Other faces, endings or oxygen contents can give very different values."], "caution": "Some of these results are doubtful; see the notes after them.", "substrate": {"formula": "Ge", "space_group": "Fd-3m", "lattice_lengths_A": [5.658, 5.658, 5.658], "face": "(111)", "cells_in_the_ending": 1, "outer_planes_before_relaxing": "Ge, Ge at 0.8 Å", "hse06_gap_eV": 0.67, "r2scan_rvv10_gap_without_spin_orbit_coupling_eV": 0.44, "spin_orbit_coupling_included": true, "bare_ionisation_energy_eV": 4.84, "bare_electron_affinity_eV": 4.17}, "film": {"formula": "CdS", "space_group": "P6_3mc", "lattice_lengths_A": [4.149, 4.149, 6.761], "face": "(10-10)", "cells_in_the_ending": 1, "outer_planes_before_relaxing": "CdS, CdS at 1.2 Å", "on_the_relaxed_bare_face": "each element's outermost atom lies at a depth of 0.0 Å for S and 0.8 Å for Cd", "note": "The lattice lengths are the unstrained crystal's, and the bare levels the strained film's.", "hse06_gap_eV": 2.19, "r2scan_rvv10_gap_without_spin_orbit_coupling_eV": 1.59, "spin_orbit_coupling_included": true, "bare_ionisation_energy_eV": 6.76, "bare_electron_affinity_eV": 4.57}, "fit": "1 cell of CdS(10-10) on 2 of Ge(111), with [1-210] along [10-1], in 27.7 Å² and 54 atoms; the film is strained by +2.5% and −3.6% in the plane and +1.0% along its normal", "values": {"valence_offset_eV": -2.07, "conduction_offset_eV": -0.55, "work_of_separation_J_per_m2": 1.25, "shortest_distance_across_A": 2.38, "interface_dipole_eV": -0.15, "alignment": "staggered (type II), with the lower conduction edge in CdS and the higher valence edge in Ge"}, "standard_errors": {"valence_offset_eV": 0.2, "conduction_offset_eV": 0.2, "interface_dipole_eV": 0.2}, "definitions": {"valence_offset_eV": "The film's valence edge less the substrate's.", "conduction_offset_eV": "The film's conduction edge less the substrate's.", "work_of_separation_J_per_m2": "The energy to part the interface into two relaxed slabs, with the film still strained.", "shortest_distance_across_A": "The shortest distance between an atom of the substrate and one of the film.", "interface_dipole_eV": "How far joining raises the film's levels against the substrate's, from where a common vacuum level puts them.", "standard_errors": "Rough allowances for tied endings, a field in a slab, charge in r²SCAN's bands or a semimetal's gap on the k-mesh. They aren't statistical, and leave out the method's own error."}, "search": ["the learned potential PET-MAD, with D3's dispersion, relaxed 32 placings, and has a work of separation of 1.24 J/m² for this one", "Ge ends, before relaxing and in one cell of its face, in Ge, Ge at 0.8 Å", "CdS ends, before relaxing and in one cell of its face, in CdS, CdS at 1.2 Å", "the far face of Ge, away from the interface, is capped with hydrogen, which the count of atoms includes"], "other_endings": [], "bonding": "shortest distance across 2.38 Å (S–Ge, the film's atom first); contacts within 1.17 times their covalent radii and 0.7 Å of both atoms' shortest: S–Ge 3.6 per nm² at 2.38 Å, Cd–Ge 3.6 per nm² at 2.59 Å", "structure": {"cell_A": [[4.001, 0.0, 0.0], [0.0, 6.93, 0.0], [0.0, 0.0, 57.6]], "symbols": "Ge Ge Ge Ge Ge Ge Ge Ge Ge Ge Ge Ge Ge Ge H Ge Ge Ge Ge Ge Ge Ge Ge Ge Ge Ge Ge Ge Ge H Cd S Cd S Cd S Cd S Cd S Cd S Cd S Cd S Cd S Cd S Cd S Cd S", "substrate_atoms": 30, "positions_from_the_learned_potential_A": [[2.01, 1.16, 8.39], [0.01, 2.31, 9.17], [0.01, 2.31, 11.61], [0.01, 0.0, 12.43], [0.0, 0.0, 14.88], [2.0, 1.15, 15.7], [2.0, 1.15, 18.15], [0.0, 2.31, 18.97], [0.0, 2.31, 21.42], [0.0, 0.0, 22.23], [0.03, 0.01, 24.7], [2.04, 1.16, 25.57], [2.09, 1.12, 28.05], [0.12, 2.39, 28.76], [2.01, 1.16, 6.85], [0.01, 4.62, 8.39], [2.01, 5.78, 9.17], [2.01, 5.78, 11.61], [2.01, 3.47, 12.43], [2.0, 3.46, 14.88], [4.0, 4.62, 15.7], [4.0, 4.62, 18.15], [2.0, 5.77, 18.97], [2.0, 5.77, 21.42], [2.0, 3.46, 22.23], [1.96, 3.45, 24.68], [3.95, 4.61, 25.46], [3.94, 4.69, 27.89], [1.92, 5.74, 28.85], [0.01, 4.62, 6.85], [0.67, 1.22, 49.96], [0.68, 5.89, 50.75], [2.68, 5.15, 49.45], [2.68, 2.56, 49.29], [2.68, 1.68, 46.89], [2.68, 6.07, 47.02], [0.68, 5.21, 45.72], [0.68, 2.65, 45.7], [0.68, 1.75, 43.33], [0.68, 6.12, 43.36], [2.68, 5.21, 42.09], [2.68, 2.65, 42.07], [2.68, 1.75, 39.7], [2.68, 6.12, 39.73], [0.68, 5.21, 38.46], [0.68, 2.65, 38.44], [0.68, 1.75, 36.07], [0.68, 6.12, 36.1], [2.67, 5.16, 34.92], [2.65, 2.62, 34.74], [2.53, 1.67, 32.39], [3.03, 6.13, 32.6], [1.02, 5.32, 31.25], [0.5, 2.67, 31.07]], "relaxed_positions_A": [[2.01, 1.16, 8.39], [0.01, 2.31, 9.17], [0.01, 2.31, 11.61], [0.01, 0.0, 12.43], [0.0, 0.0, 14.88], [2.0, 1.15, 15.7], [2.0, 1.15, 18.15], [0.0, 2.31, 18.97], [0.0, 2.31, 21.42], [0.0, 0.0, 22.23], [0.03, 0.01, 24.7], [2.04, 1.16, 25.55], [2.09, 1.13, 28.04], [0.12, 2.39, 28.74], [2.01, 1.16, 6.85], [0.01, 4.62, 8.39], [2.01, 5.78, 9.17], [2.01, 5.78, 11.61], [2.01, 3.47, 12.43], [2.0, 3.46, 14.88], [4.0, 4.62, 15.7], [4.0, 4.62, 18.15], [2.0, 5.77, 18.97], [2.0, 5.77, 21.42], [2.0, 3.46, 22.23], [1.96, 3.46, 24.67], [3.96, 4.6, 25.46], [3.95, 4.71, 27.88], [1.93, 5.75, 28.84], [0.01, 4.62, 6.85], [0.67, 1.21, 49.96], [0.68, 5.87, 50.75], [2.68, 5.14, 49.45], [2.67, 2.54, 49.29], [2.67, 1.67, 46.88], [2.68, 6.06, 47.02], [0.67, 5.2, 45.72], [0.67, 2.64, 45.7], [0.67, 1.74, 43.33], [0.67, 6.1, 43.35], [2.68, 5.2, 42.09], [2.67, 2.64, 42.07], [2.67, 1.74, 39.7], [2.68, 6.1, 39.72], [0.67, 5.2, 38.46], [0.67, 2.64, 38.44], [0.67, 1.74, 36.07], [0.67, 6.1, 36.09], [2.67, 5.14, 34.89], [2.65, 2.61, 34.74], [2.51, 1.67, 32.35], [3.05, 6.13, 32.62], [1.04, 5.33, 31.23], [0.49, 2.68, 31.07]], "largest_force_eV_per_A": 0.037}, "notes_on_the_results": {"warnings": ["In r²SCAN's narrower gaps the two crystals' bands overlap, so charge that passes between them may make the offsets too small."]}, "run_times": ["structure search with the learned potential PET-MAD and D3 (54 atoms): 99 s on 16 vCPUs (AMD EPYC).", "r²SCAN+rVV10 potentials and edges of a bulk crystal in our DFT code, 2 runs (2 to 4 atoms): 3 to 5 s each on 16 vCPUs (AMD EPYC, Intel Xeon).", "HSE06 band edges of a bulk crystal in our DFT code, 2 runs (2 to 4 atoms): 4 to 23 s each on 16 vCPUs (AMD EPYC, Intel Xeon).", "r²SCAN+rVV10 relaxation of a slab in our DFT code, 3 runs (24 to 54 atoms): 22 to 66 s each on 16 vCPUs (AMD EPYC, Intel Xeon).", "r²SCAN+rVV10 single point of a slab in our DFT code, 3 runs (24 to 54 atoms): 16 to 82 s each on 16 vCPUs (AMD EPYC, Intel Xeon)."]}